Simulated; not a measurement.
{"material": "I4/mcm V₅Si₃(110) on Amm2 BaTiO₃(010)", "family": "metals on semiconductors and insulators", "design": {"substrate": "BaTiO3 Amm2", "film": "V5Si3", "fit": 1}, "method": "One abrupt interface between two stoichiometric slabs in vacuum, at 0 K, with the film strained to the substrate. Indices are on the axes of each space group's standard setting. Each crystal was relaxed beforehand in r²SCAN+rVV10 in VASP. The learned potential PET-MAD ranked its faces and endings, and with D3 chose the arrangement, and but for magnetic metals and some other magnets set the film's thinning and inner displacements and each slab's far face, which DFT holds as they are. r²SCAN+rVV10 in our DFT code (PAW, 480 eV, dipole correction) relaxed up to 6 Å on each side of the interface, and the same atoms of each slab alone, for up to three pairs of endings. The values are those of the pair with the highest work of separation less the cost of its two cuts, which is the potential's less what the bare slabs gain in DFT. Band edges are those of the unstrained bulk crystals in HSE06, plus any spin–orbit shift from r²SCAN in VASP, lined up by the atoms' potentials in each slab's middle, and followed to the interface along any field there.", "check_against_measurements": {"summary": "The barriers were compared with published measurements on 249 pairs, whatever face was measured and with a pair's two barriers related by its measured gap, and were 0.45 eV off for electrons and 0.53 for holes (root mean square), with the largest misses on wide gaps. Their differences between two substrates under one metal beat predicting none, though for electrons only narrowly without the gaps of over 5 eV, but those between two metals on one substrate didn't: they were 0.44 eV off against 0.38, though 70% of those measured at 0.2 eV or more had the right sign. The works were compared with those of 62 pairs, mostly from liquid drops on ceramics or glass and then raised by 28% (the median by which the solid metals' calculated surface energies exceed their liquids' measured surface tensions), and were 0.76 J/m² too high on average, most of all on nitrides, SiC and diamond, and their differences were worse than predicting none (1.04 against 0.54 J/m²). The dipole is unchecked. Where two metals' barriers were calculated to differ by 0.65 eV or more, the measured difference was typically a third of that, so a ranking of metals is the calculation's, and may not hold in real contacts. The 25 electron barriers that were calculated at 0.6 eV or less, with 1.5 eV or more for holes, were 0.5 eV too low on average. About a fifth of the library was added after this comparison: most of its magnets, ordered alloys and semimetals, every crystal of over 24 atoms, and those with Pr, Nd or a noble gas. Eleven electron barriers with those metals, seven of them Cr's, were then 0.77 eV off, or 0.43 without Cr on BN, which was 2.2 eV too low. Three more were stopped unfinished.", "properties": {"electron barrier": {"bar": "missed, with an error in a change of substrate of 0.63 eV, against a bar of 0.40 and 1.31 for predicting no change", "least_change_taken_as_resolved": "0.65 eV"}, "hole barrier": {"bar": "missed, with an error in a change of substrate of 0.80 eV, against a bar of 0.40 and 1.71 for predicting no change", "least_change_taken_as_resolved": "0.8 eV"}}, "failed": {"a barrier's change between two metals on one substrate": "an error of 0.44 eV, against a bar of 0.40 and 0.38 for predicting no change", "work of separation": "an error in a change of 1.04 J/m², against a bar of 0.45 and 0.54 for predicting no change"}}, "known_limit": "Against measurements of liquid metals on crystals with a gap, this method's works of separation did worse than predicting no change. They are those of ideal, clean faces, and can be many times the measured ones, above all on diamond, SiC and nitrides.", "warnings": ["Nothing tests how far the two crystals would react in time, or whether this interface could be grown. Other faces, endings or oxygen contents can give very different values."], "caution": "Some of these results are doubtful; see the notes after them.", "substrate": {"formula": "BaTiO3", "space_group": "Amm2", "lattice_lengths_A": [3.972, 5.668, 5.683], "face": "(010)", "cells_in_the_ending": 1, "outer_planes_before_relaxing": "O, BaTiO at 1.4 Å, O₂ at 2.8 Å (the cut goes through a plane of O₂, and leaves it partly filled, with O)", "on_the_relaxed_bare_face": "each element's outermost atom lies at a depth of 0.0 Å for O, 0.9 Å for Ba and 1.0 Å for Ti", "hse06_gap_eV": 3.52, "r2scan_rvv10_gap_without_spin_orbit_coupling_eV": 2.44, "spin_orbit_coupling_included": true, "bare_ionisation_energy_eV": 7.27, "bare_electron_affinity_eV": 3.76}, "film": {"formula": "V5Si3", "space_group": "I4/mcm", "lattice_lengths_A": [9.34, 9.34, 4.69], "face": "(110)", "cells_in_the_ending": 1, "outer_planes_before_relaxing": "V₂Si, V₂ at 1.0 Å, V₂Si₂ at 2.3 Å", "on_the_relaxed_bare_face": "each element's outermost atom lies at a depth of 0.0 Å for Si and 0.1 Å for V", "note": "The lattice lengths are the unstrained crystal's, and the bare levels the strained film's.", "bare_work_function_eV": 4.27}, "fit": "3 cells of V₅Si₃(110) on 4 of BaTiO₃(010), with [1-11] along [10-1], in 90.3 Å² and 236 atoms; the film is strained by −0.9% and −2.0% in the plane and +1.0% along its normal", "values": {"electron_barrier_eV": 0.12, "hole_barrier_eV": 3.4, "work_of_separation_J_per_m2": 2.28, "shortest_distance_across_A": 1.77, "interface_dipole_eV": 0.39}, "standard_errors": {"electron_barrier_eV": 0.2, "hole_barrier_eV": 0.2, "interface_dipole_eV": 0.2}, "definitions": {"electron_barrier_eV": "The substrate's conduction edge less the Fermi level.", "hole_barrier_eV": "The Fermi level less the substrate's valence edge.", "work_of_separation_J_per_m2": "The energy to part the interface into two relaxed slabs, with the film still strained.", "shortest_distance_across_A": "The shortest distance between an atom of the substrate and one of the film.", "interface_dipole_eV": "How far joining raises the film's levels against the substrate's, from where a common vacuum level puts them.", "standard_errors": "Rough allowances for tied endings, a field in a slab, charge in r²SCAN's bands or a semimetal's gap on the k-mesh. They aren't statistical, and leave out the method's own error."}, "search": ["the learned potential PET-MAD, with D3's dispersion, relaxed 30 placings of 3 pairs of endings, and has a work of separation of 2.41 J/m² for this one", "BaTiO₃ ends, before relaxing and in one cell of its face, in O, BaTiO at 1.4 Å, O₂ at 2.8 Å (the cut goes through a plane of O₂, and leaves it partly filled, with O)", "V₅Si₃ ends, before relaxing and in one cell of its face, in V₂Si, V₂ at 1.0 Å, V₂Si₂ at 2.3 Å"], "other_endings": ["in the same DFT with V₅Si₃ ending in Si, V₂Si at 1.0 Å, V₂ at 2.0 Å (the cut goes through a plane of Si₂, and leaves it partly filled, with Si), which ranks 0.66 J/m² behind: electron barrier 0.12 eV, hole barrier 3.40 eV, dipole +0.99 eV and work of separation 1.69 J/m², with a bare work function of 4.86 eV for V₅Si₃ and Si–O nearest across (its joined cell's furthest atom, of O, moved 2.78 Å; less sure, for charge in r²SCAN's own bands, a rearranged joined cell and a rearranged bare slab)", "in the same DFT with V₅Si₃ ending in Si₂, V₂Si at 1.0 Å, V₂ at 2.0 Å, which ranks 1.18 J/m² behind: electron barrier 0.15 eV, hole barrier 3.36 eV, dipole +0.89 eV and work of separation 1.09 J/m², with a bare work function of 4.80 eV for V₅Si₃ and Si–O nearest across (its joined cell's furthest atom, of O, moved 1.88 Å; less sure, for charge in r²SCAN's own bands, a rearranged joined cell and a rearranged bare slab)"], "bonding": "shortest distance across 1.77 Å (V–O, the film's atom first); contacts within 1.17 times their covalent radii and 0.7 Å of both atoms' shortest: V–O 13.3 per nm² at 1.77–2.25 Å, Si–Ba 3.3 per nm² at 3.04–3.71 Å, Si–Ti 2.2 per nm² at 3.04 Å, V–Ba 1.1 per nm² at 3.78 Å", "structure": {"cell_A": [[3.972, 5.683, 0.0], [-11.915, 5.683, 0.0], [0.0, 0.0, 48.0]], "symbols": "O Ba Ti O O O Ba Ti O O O Ba Ti O O O Ba Ti O O O Ba Ti O O O Ba Ti O O O Ba Ti O O O Ba Ti O O O Ba Ti O O O Ba Ti O O O Ba Ti O O O Ba Ti O O O Ba Ti O O O Ba Ti O O O Ba Ti O O O Ba Ti O O O Ba Ti O O O Ba Ti O O O Ba Ti O O O Ba Ti O O O Ba Ti O O O Ba Ti O O O Ba Ti O O O Ba Ti O O O Ba Ti O O O Ba Ti O O O Ba Ti O O O Ba Ti O O Si Si V V Si V V V V Si Si V V Si V V Si Si V V Si V V V V Si Si V V Si V V Si Si V V Si V V V V Si Si V V Si V V Si Si V V Si V V V V Si Si V V Si V V Si Si V V Si V V V V Si Si V V Si V V Si Si V V Si V V V V Si Si V V Si V V", "substrate_atoms": 140, "positions_from_the_learned_potential_A": [[-5.96, 7.1, 7.42], [-7.94, 5.69, 8.48], [-5.95, 8.31, 8.66], [-7.95, 8.7, 8.58], [-5.96, 7.2, 10.08], [-5.96, 10.12, 9.96], [-7.94, 8.54, 11.46], [-9.92, 5.6, 11.41], [-7.95, 5.75, 11.41], [-5.96, 10.04, 12.83], [-5.96, 7.2, 12.87], [-7.94, 5.69, 14.27], [-5.96, 8.47, 14.27], [-7.94, 8.6, 14.27], [-5.96, 7.2, 15.66], [-5.96, 10.04, 15.71], [-7.94, 8.53, 17.1], [-9.93, 5.62, 17.1], [-7.94, 5.76, 17.1], [-5.96, 10.04, 18.49], [-5.96, 7.2, 18.54], [-7.94, 5.69, 19.93], [-5.96, 8.47, 19.93], [-7.94, 8.6, 19.93], [-5.95, 7.17, 21.42], [-5.94, 10.01, 21.48], [-7.92, 8.61, 22.78], [-9.95, 5.79, 22.73], [-7.9, 5.77, 22.81], [-5.96, 10.02, 24.48], [-5.89, 7.27, 24.53], [-7.96, 5.83, 25.49], [-5.92, 8.66, 25.72], [-7.83, 8.61, 26.14], [-5.76, 8.68, 27.78], [-1.99, 7.1, 7.42], [-3.97, 5.69, 8.48], [-1.98, 8.31, 8.66], [-3.98, 8.7, 8.58], [-1.99, 7.2, 10.08], [-5.96, 4.43, 9.96], [-3.97, 8.54, 11.46], [-5.95, 5.6, 11.41], [-3.97, 5.75, 11.41], [-5.96, 4.35, 12.83], [-1.99, 7.2, 12.87], [-3.97, 5.69, 14.27], [-1.99, 8.47, 14.27], [-3.97, 8.6, 14.27], [-1.99, 7.2, 15.66], [-5.96, 4.35, 15.71], [-3.97, 8.53, 17.1], [-5.96, 5.62, 17.1], [-3.97, 5.76, 17.1], [-5.96, 4.35, 18.49], [-1.99, 7.2, 18.54], [-3.97, 5.69, 19.93], [-1.99, 8.47, 19.93], [-3.97, 8.6, 19.93], [-2.0, 7.19, 21.39], [-5.95, 4.35, 21.45], [-3.99, 8.58, 22.77], [-5.95, 5.68, 22.71], [-3.98, 5.79, 22.84], [-5.97, 4.42, 24.3], [-2.01, 7.23, 24.39], [-3.87, 5.84, 25.65], [-5.84, 3.03, 25.55], [-3.84, 8.69, 26.07], [-2.96, 4.76, 27.93], [-9.93, 7.1, 7.42], [0.0, 0.01, 8.48], [-9.92, 8.31, 8.66], [-0.0, 3.01, 8.58], [-9.93, 7.2, 10.08], [1.98, 4.43, 9.96], [0.0, 2.85, 11.46], [1.99, 5.6, 11.41], [-0.0, 0.06, 11.41], [1.99, 4.35, 12.83], [-9.93, 7.2, 12.87], [0.0, 0.01, 14.27], [-9.93, 8.47, 14.27], [-0.0, 2.92, 14.27], [-9.93, 7.2, 15.66], [1.99, 4.35, 15.71], [-0.0, 2.85, 17.1], [1.99, 5.62, 17.1], [0.0, 0.08, 17.1], [1.99, 4.35, 18.49], [-9.93, 7.2, 18.54], [-0.0, 0.01, 19.93], [-9.93, 8.47, 19.93], [-0.0, 2.92, 19.93], [-9.92, 7.13, 21.35], [2.0, 4.31, 21.42], [0.0, 2.89, 22.71], [2.0, 5.66, 22.73], [0.01, 0.05, 22.83], [2.0, 4.32, 24.27], [-9.88, 7.25, 24.09], [3.76, 5.65, 25.74], [1.77, 2.78, 25.58], [-0.05, 2.95, 25.52], [-10.09, 6.84, 26.59], [-1.99, 1.42, 7.42], [0.0, 5.69, 8.48], [-1.98, 2.63, 8.66], [-3.98, 3.01, 8.58], [-1.99, 1.51, 10.08], [-1.99, 4.43, 9.96], [-3.97, 2.85, 11.46], [-1.98, 5.6, 11.41], [-0.0, 5.75, 11.41], [-1.99, 4.35, 12.83], [-1.99, 1.51, 12.87], [-0.0, 5.69, 14.27], [-1.99, 2.78, 14.27], [-3.97, 2.92, 14.27], [-1.99, 1.51, 15.66], [-1.99, 4.35, 15.71], [-3.97, 2.85, 17.1], [-1.99, 5.62, 17.1], [-0.0, 5.76, 17.1], [-1.99, 4.35, 18.49], [-1.99, 1.51, 18.54], [-0.0, 5.69, 19.93], [-1.99, 2.78, 19.93], [-3.97, 2.92, 19.93], [-1.98, 1.47, 21.35], [-2.02, 4.35, 21.43], [-3.99, 2.87, 22.71], [-2.01, 5.67, 22.74], [-0.02, 5.75, 22.77], [-1.99, 4.4, 24.23], [-2.0, 1.51, 24.11], [0.0, 5.74, 25.43], [-2.05, 2.79, 25.41], [-3.93, 3.04, 25.51], [-2.09, 1.54, 26.8], [-1.72, 2.95, 40.58], [-3.05, 4.84, 40.58], [-3.97, 2.76, 39.51], [-2.12, 6.93, 39.51], [0.26, 5.79, 39.57], [-1.6, 4.46, 38.56], [-1.85, 1.44, 38.57], [0.91, 4.85, 37.26], [-0.38, 6.73, 37.26], [-3.26, 3.26, 37.23], [-2.83, 6.43, 37.23], [-1.84, 1.44, 35.89], [-1.6, 4.46, 35.89], [0.27, 5.79, 35.03], [-2.12, 6.93, 34.93], [-3.97, 2.76, 34.93], [-3.05, 4.85, 33.91], [-1.72, 2.95, 33.91], [1.31, 6.55, 32.93], [-0.79, 5.04, 32.94], [-1.08, 7.69, 32.8], [-2.94, 6.36, 31.93], [-3.19, 3.32, 31.95], [-0.47, 6.73, 30.56], [0.92, 4.82, 30.57], [-1.97, 1.36, 30.64], [-1.51, 4.5, 30.7], [-3.17, 3.31, 29.3], [-3.08, 6.36, 29.2], [-1.14, 7.64, 28.23], [-1.03, 4.98, 28.45], [1.31, 6.61, 28.39], [-4.37, 6.74, 40.58], [-5.7, 8.63, 40.58], [-6.62, 6.55, 39.51], [-8.74, 5.03, 39.51], [-6.36, 3.9, 39.57], [-4.25, 8.25, 38.56], [-4.49, 5.23, 38.57], [-5.71, 2.96, 37.26], [-7.0, 4.83, 37.26], [-5.91, 7.05, 37.23], [-9.45, 4.54, 37.23], [-4.49, 5.23, 35.89], [-4.25, 8.25, 35.89], [-6.35, 3.9, 35.03], [-8.74, 5.03, 34.93], [-6.62, 6.55, 34.93], [-5.69, 8.64, 33.91], [-4.37, 6.74, 33.91], [-5.31, 4.66, 32.93], [-3.45, 8.82, 32.9], [-7.68, 5.8, 32.82], [-5.57, 10.15, 31.91], [-5.8, 7.13, 31.91], [-7.02, 4.84, 30.64], [-5.69, 2.91, 30.52], [-4.6, 5.13, 30.65], [-4.16, 8.36, 30.56], [-5.72, 7.15, 29.12], [-5.6, 10.16, 29.18], [-7.57, 5.73, 28.48], [-3.53, 8.8, 28.07], [-5.25, 4.58, 28.39], [-7.02, 10.53, 40.58], [-0.4, 1.05, 40.58], [2.65, 4.66, 39.51], [0.53, 3.14, 39.51], [-9.0, 7.69, 39.57], [-10.87, 6.36, 38.56], [-7.14, 9.02, 38.57], [-8.36, 6.75, 37.26], [-9.65, 8.62, 37.26], [3.36, 5.15, 37.23], [-0.18, 2.64, 37.23], [-7.14, 9.02, 35.89], [-10.87, 6.35, 35.89], [-9.0, 7.68, 35.03], [0.53, 3.14, 34.93], [2.65, 4.66, 34.93], [-0.4, 1.06, 33.91], [-7.02, 10.53, 33.91], [-7.94, 8.45, 32.9], [-10.05, 6.93, 32.92], [1.6, 3.89, 32.79], [-0.27, 2.55, 31.93], [3.47, 5.24, 31.92], [-9.66, 8.68, 30.53], [-8.29, 6.76, 30.61], [-7.22, 8.95, 30.58], [-10.72, 6.44, 30.6], [3.44, 5.2, 29.37], [-0.24, 2.59, 29.38], [1.55, 4.01, 28.23], [-9.92, 7.01, 28.35], [-7.83, 8.56, 28.18]], "relaxed_positions_A": [[-5.96, 7.1, 7.42], [-7.94, 5.69, 8.48], [-5.95, 8.31, 8.66], [-7.95, 8.7, 8.58], [-5.96, 7.2, 10.08], [-5.96, 10.12, 9.96], [-7.94, 8.54, 11.46], [-9.92, 5.6, 11.41], [-7.95, 5.75, 11.41], [-5.96, 10.04, 12.83], [-5.96, 7.2, 12.87], [-7.94, 5.69, 14.27], [-5.96, 8.47, 14.27], [-7.94, 8.6, 14.27], [-5.96, 7.2, 15.66], [-5.96, 10.04, 15.71], [-7.94, 8.53, 17.1], [-9.93, 5.62, 17.1], [-7.94, 5.76, 17.1], [-5.96, 10.04, 18.49], [-5.96, 7.2, 18.54], [-7.94, 5.69, 19.93], [-5.96, 8.47, 19.93], [-7.94, 8.6, 19.93], [-5.95, 7.16, 21.42], [-5.94, 10.0, 21.49], [-7.92, 8.6, 22.78], [-9.94, 5.78, 22.72], [-7.91, 5.77, 22.83], [-5.94, 10.0, 24.53], [-5.87, 7.26, 24.56], [-7.95, 5.82, 25.51], [-5.91, 8.64, 25.75], [-7.81, 8.6, 26.18], [-5.75, 8.67, 27.83], [-1.99, 7.1, 7.42], [-3.97, 5.69, 8.48], [-1.98, 8.31, 8.66], [-3.98, 8.7, 8.58], [-1.99, 7.2, 10.08], [-5.96, 4.43, 9.96], [-3.97, 8.54, 11.46], [-5.95, 5.6, 11.41], [-3.97, 5.75, 11.41], [-5.96, 4.35, 12.83], [-1.99, 7.2, 12.87], [-3.97, 5.69, 14.27], [-1.99, 8.47, 14.27], [-3.97, 8.6, 14.27], [-1.99, 7.2, 15.66], [-5.96, 4.35, 15.71], [-3.97, 8.53, 17.1], [-5.96, 5.62, 17.1], [-3.97, 5.76, 17.1], [-5.96, 4.35, 18.49], [-1.99, 7.2, 18.54], [-3.97, 5.69, 19.93], [-1.99, 8.47, 19.93], [-3.97, 8.6, 19.93], [-2.01, 7.17, 21.39], [-5.96, 4.33, 21.44], [-3.99, 8.57, 22.78], [-5.95, 5.68, 22.7], [-4.0, 5.78, 22.85], [-5.98, 4.38, 24.33], [-2.02, 7.22, 24.4], [-3.87, 5.78, 25.64], [-5.86, 2.99, 25.56], [-3.83, 8.67, 26.11], [-3.01, 4.79, 28.02], [-9.93, 7.1, 7.42], [0.0, 0.01, 8.48], [-9.92, 8.31, 8.66], [-0.0, 3.01, 8.58], [-9.93, 7.2, 10.08], [1.98, 4.43, 9.96], [0.0, 2.85, 11.46], [1.99, 5.6, 11.41], [-0.0, 0.06, 11.41], [1.99, 4.35, 12.83], [-9.93, 7.2, 12.87], [0.0, 0.01, 14.27], [-9.93, 8.47, 14.27], [0.0, 2.92, 14.27], [-9.93, 7.2, 15.66], [1.99, 4.35, 15.71], [0.0, 2.85, 17.1], [1.99, 5.62, 17.1], [0.0, 0.08, 17.1], [1.99, 4.35, 18.49], [-9.93, 7.2, 18.54], [0.0, 0.01, 19.93], [-9.93, 8.47, 19.93], [0.0, 2.92, 19.93], [-9.92, 7.12, 21.35], [2.0, 4.29, 21.43], [-0.0, 2.88, 22.71], [2.01, 5.68, 22.7], [0.01, 0.05, 22.84], [2.01, 4.3, 24.33], [-9.88, 7.25, 24.11], [3.82, 5.66, 25.72], [1.78, 2.79, 25.56], [-0.06, 2.91, 25.52], [-10.06, 6.88, 26.62], [-1.99, 1.42, 7.42], [0.0, 5.69, 8.48], [-1.98, 2.63, 8.66], [-3.98, 3.01, 8.58], [-1.99, 1.51, 10.08], [-1.99, 4.43, 9.96], [-3.97, 2.85, 11.46], [-1.98, 5.6, 11.41], [-0.0, 5.75, 11.41], [-1.99, 4.35, 12.83], [-1.99, 1.51, 12.87], [0.0, 5.69, 14.27], [-1.99, 2.78, 14.27], [-3.97, 2.92, 14.27], [-1.99, 1.51, 15.66], [-1.99, 4.35, 15.71], [-3.97, 2.85, 17.1], [-1.99, 5.62, 17.1], [0.0, 5.76, 17.1], [-1.99, 4.35, 18.49], [-1.99, 1.51, 18.54], [0.0, 5.69, 19.93], [-1.99, 2.78, 19.93], [-3.97, 2.92, 19.93], [-1.98, 1.44, 21.34], [-2.02, 4.33, 21.42], [-3.99, 2.87, 22.71], [-2.0, 5.66, 22.72], [-0.02, 5.74, 22.77], [-2.01, 4.36, 24.25], [-2.03, 1.51, 24.1], [-0.0, 5.71, 25.42], [-2.04, 2.76, 25.41], [-3.95, 3.01, 25.55], [-2.1, 1.43, 26.75], [-1.72, 2.96, 40.65], [-3.05, 4.85, 40.65], [-3.97, 2.77, 39.58], [-2.12, 6.93, 39.58], [0.26, 5.8, 39.64], [-1.6, 4.47, 38.64], [-1.85, 1.45, 38.64], [0.91, 4.86, 37.33], [-0.38, 6.73, 37.33], [-3.26, 3.26, 37.3], [-2.83, 6.44, 37.3], [-1.84, 1.45, 35.96], [-1.6, 4.47, 35.96], [0.27, 5.79, 35.1], [-2.12, 6.93, 35.0], [-3.97, 2.77, 35.0], [-3.04, 4.85, 33.98], [-1.72, 2.96, 33.99], [1.32, 6.56, 33.01], [-0.8, 5.06, 33.0], [-1.08, 7.7, 32.87], [-2.92, 6.37, 32.0], [-3.2, 3.31, 32.02], [-0.46, 6.73, 30.65], [0.91, 4.84, 30.67], [-1.99, 1.37, 30.7], [-1.51, 4.49, 30.76], [-3.13, 3.31, 29.33], [-3.09, 6.37, 29.26], [-1.12, 7.66, 28.33], [-1.0, 5.0, 28.52], [1.37, 6.64, 28.41], [-4.37, 6.75, 40.65], [-5.7, 8.64, 40.65], [-6.62, 6.56, 39.58], [-8.74, 5.04, 39.58], [-6.36, 3.9, 39.64], [-4.25, 8.26, 38.64], [-4.49, 5.23, 38.64], [-5.71, 2.97, 37.33], [-7.0, 4.84, 37.33], [-5.91, 7.05, 37.3], [-9.45, 4.54, 37.3], [-4.49, 5.23, 35.96], [-4.25, 8.25, 35.96], [-6.35, 3.9, 35.1], [-8.73, 5.04, 35.0], [-6.62, 6.56, 35.0], [-5.69, 8.64, 33.98], [-4.37, 6.75, 33.99], [-5.3, 4.66, 32.99], [-3.46, 8.83, 32.96], [-7.67, 5.8, 32.89], [-5.55, 10.16, 31.99], [-5.82, 7.14, 31.99], [-7.01, 4.85, 30.69], [-5.7, 2.92, 30.63], [-4.59, 5.15, 30.72], [-4.17, 8.37, 30.61], [-5.73, 7.17, 29.17], [-5.61, 10.16, 29.19], [-7.58, 5.75, 28.52], [-3.57, 8.82, 28.14], [-5.21, 4.63, 28.46], [-7.02, 10.54, 40.65], [-0.4, 1.06, 40.65], [2.65, 4.66, 39.58], [0.53, 3.14, 39.58], [-9.0, 7.69, 39.64], [-10.86, 6.36, 38.64], [-7.14, 9.02, 38.64], [-8.36, 6.75, 37.33], [-9.65, 8.63, 37.33], [3.36, 5.16, 37.3], [-0.18, 2.65, 37.3], [-7.14, 9.02, 35.96], [-10.87, 6.36, 35.96], [-9.0, 7.69, 35.1], [0.53, 3.14, 35.0], [2.65, 4.66, 35.0], [-0.4, 1.06, 33.98], [-7.02, 10.54, 33.99], [-7.91, 8.44, 32.97], [-10.05, 6.93, 32.98], [1.6, 3.9, 32.87], [-0.25, 2.55, 31.99], [3.45, 5.25, 31.97], [-9.65, 8.69, 30.63], [-8.28, 6.76, 30.68], [-7.21, 8.97, 30.64], [-10.71, 6.45, 30.66], [3.43, 5.23, 29.46], [-0.24, 2.58, 29.45], [1.53, 4.0, 28.33], [-9.98, 6.99, 28.39], [-7.83, 8.58, 28.25]], "largest_force_eV_per_A": 0.008}, "notes_on_the_results": {"warnings": ["BaTiO₃'s bare levels, and so the dipole, are those of its partly filled plane, and may be far from a real surface's. So may the line-up, where the crystals hardly bond.", "The Fermi level has reached r²SCAN's own conduction band, whose carriers hold it back, so the barriers are less sure. The edges are read just behind the relaxed atoms.", "The joined cell has rearranged, moving an atom of O in BaTiO₃ by 2.8 Å, and another search could end elsewhere.", "The crystals have begun to react or mix, and the values include that. These atoms have lost at least half of their shortest bonds to their own crystal, and are bonded to the other: 1 O of BaTiO₃ (from Ti to V).", "Alone, the slab of BaTiO₃ has rearranged, moving an atom of O by 2.8 Å. Its bare levels are that slab's, and the work is measured against it."]}, "run_times": ["structure search with the learned potential PET-MAD and D3 (236 atoms): 733 s on 16 vCPUs (Intel Xeon).", "r²SCAN+rVV10 potentials and edges of a bulk crystal in our DFT code (5 atoms): 17 s on 16 vCPUs (Intel Xeon).", "HSE06 band edges of a bulk crystal in our DFT code (5 atoms): 19 s on 16 vCPUs (Intel Xeon).", "r²SCAN+rVV10 relaxation of a slab in our DFT code, 7 runs (96 to 236 atoms): 143 to 1,342 s each on 16 vCPUs (Intel Xeon).", "r²SCAN+rVV10 single point of a slab in our DFT code, 3 runs (236 atoms): 379 to 1,312 s each on 60 vCPUs (AMD EPYC, Intel Xeon).", "r²SCAN+rVV10 single point of a slab in our DFT code, 4 runs (96 to 140 atoms): 204 to 500 s each on 16 vCPUs (Intel Xeon)."]}